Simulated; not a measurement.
{"material": "amorphous Si₅₉Y₄₁ oxynitride with 29% N", "family": "silicate, aluminate and oxynitride glasses", "design": {"Al": 0, "Mg": 0, "Sr": 0, "La": 0, "Y": 41, "Sc": 0, "Ta": 0, "Ti": 0, "nitrogen": 29}, "nominal_atomic_percent": {"Si": 22.98, "Y": 15.97, "O": 43.35, "N": 17.71}, "method": "One small cell of this glass, which a learned potential quenched from the melt. r²SCAN in the DFT code relaxed the atoms without spin, in a cell whose volume the potential had set, and HSE06 was run on the result. A gap lies between a cell's highest filled and lowest empty levels at Γ, so tail and defect states count. The formation energy is from the elements' crystals and O₂ and N₂ molecules, with no correction. The quench is many orders of magnitude faster than any real melt's, and the glass has no hydrogen or pores, so a deposited film may be denser or lighter. This composition may crystallise, unmix or lose nitrogen when it is really melted.", "check_against_measurements": "None of these values has been checked against measurements.", "atoms_in_the_cell": {"N": 14, "O": 35, "Si": 19, "Y": 12}, "shows_crystalline_order": false, "formation_energy_ev_per_atom": -2.664, "r2scan_gap_ev": 2.912, "hse06_gap_ev": 3.848, "relaxation": {"converged": true, "steps": 7, "energy_change_ev": -0.117, "largest_force_left_ev_per_angstrom": 0.044}, "structure_from_the_learned_potential": {"cubic_cell_side_angstrom": 10.127, "positions_angstrom": {"N": [[1.628, 4.896, 9.24], [5.324, 4.976, 6.283], [3.745, 8.588, 7.118], [0.187, 6.972, 0.668], [8.032, 0.028, 8.017], [7.99, 5.624, 5.22], [6.301, 4.604, 9.085], [3.256, 4.886, 4.163], [7.862, 0.69, 3.291], [1.944, 0.075, 6.07], [3.843, 3.626, 8.353], [9.672, 1.235, 5.588], [1.584, 2.489, 7.417], [7.773, 5.799, 1.166]], "O": [[4.047, 9.42, 4.451], [2.57, 8.087, 0.04], [7.25, 0.283, 0.574], [5.775, 10.025, 6.588], [5.933, 1.759, 8.31], [8.613, 3.174, 3.884], [5.354, 8.145, 1.722], [4.102, 2.549, 5.696], [8.24, 8.815, 4.887], [1.736, 2.301, 4.515], [2.598, 0.145, 2.264], [5.399, 3.494, 3.79], [4.389, 6.31, 8.554], [3.493, 1.249, 9.768], [6.359, 7.453, 6.714], [0.492, 9.707, 0.752], [7.111, 2.774, 1.373], [5.363, 0.944, 2.159], [3.085, 3.124, 1.933], [8.383, 8.235, 2.36], [5.79, 8.859, 8.977], [0.078, 4.178, 1.038], [0.58, 1.774, 1.913], [8.013, 8.051, 9.901], [2.358, 7.4, 5.199], [0.695, 8.579, 8.546], [5.877, 6.556, 4.184], [0.277, 9.574, 3.365], [0.569, 5.251, 4.884], [10.091, 7.066, 6.55], [7.173, 1.87, 5.864], [9.276, 4.763, 7.493], [2.108, 5.506, 1.89], [4.799, 5.043, 1.594], [2.37, 5.215, 6.68]], "Si": [[2.989, 8.945, 5.621], [6.981, 1.231, 1.895], [8.638, 7.214, 1.08], [8.799, 9.353, 3.491], [7.371, 9.461, 9.387], [1.047, 5.456, 0.602], [8.361, 1.786, 4.72], [2.24, 4.011, 7.866], [0.954, 8.373, 10.11], [3.453, 4.677, 2.42], [4.559, 3.999, 5.093], [1.155, 1.606, 5.914], [6.475, 6.148, 5.672], [6.875, 0.995, 7.222], [9.388, 5.667, 6.136], [5.383, 8.598, 7.338], [2.13, 5.771, 5.132], [1.0, 0.243, 2.155], [5.013, 4.863, 8.005]], "Y": [[4.071, 9.553, 0.768], [3.731, 1.514, 3.702], [5.198, 2.902, 0.031], [5.762, 6.543, 0.241], [9.699, 9.213, 6.66], [0.534, 3.566, 3.249], [8.418, 4.389, 9.487], [3.729, 1.33, 7.496], [5.988, 8.626, 3.708], [2.341, 7.078, 8.029], [7.1, 4.709, 3.083], [1.742, 2.5, 0.138]]}}, "structure_relaxed_by_dft": {"cubic_cell_side_angstrom": 10.127, "positions_angstrom": {"N": [[1.609, 4.865, 9.238], [5.336, 4.958, 6.293], [3.753, 8.62, 7.133], [0.187, 6.976, 0.631], [8.047, 0.043, 8.023], [7.994, 5.634, 5.221], [6.297, 4.587, 9.085], [3.254, 4.873, 4.175], [7.836, 0.685, 3.306], [1.962, 0.085, 6.043], [3.83, 3.629, 8.351], [9.657, 1.195, 5.58], [1.579, 2.495, 7.371], [7.772, 5.821, 1.184]], "O": [[4.073, 9.428, 4.453], [2.587, 8.063, 0.032], [7.247, 0.278, 0.574], [5.818, 9.983, 6.553], [5.908, 1.706, 8.303], [8.595, 3.167, 3.906], [5.358, 8.16, 1.725], [4.077, 2.551, 5.69], [8.274, 8.775, 4.873], [1.716, 2.301, 4.482], [2.598, 0.183, 2.268], [5.398, 3.469, 3.811], [4.4, 6.3, 8.561], [3.46, 1.258, 9.767], [6.353, 7.431, 6.725], [0.542, 9.721, 0.737], [7.119, 2.773, 1.377], [5.347, 0.971, 2.119], [3.073, 3.158, 1.943], [8.376, 8.273, 2.331], [5.798, 8.857, 8.986], [0.1, 4.193, 1.066], [0.549, 1.778, 1.911], [8.026, 8.052, 9.882], [2.381, 7.395, 5.239], [0.73, 8.607, 8.536], [5.856, 6.533, 4.2], [0.278, 9.576, 3.351], [0.563, 5.255, 4.891], [10.115, 7.04, 6.607], [7.163, 1.878, 5.88], [9.249, 4.743, 7.488], [2.133, 5.559, 1.866], [4.818, 5.059, 1.651], [2.366, 5.211, 6.682]], "Si": [[3.011, 8.962, 5.624], [6.976, 1.231, 1.892], [8.646, 7.226, 1.071], [8.801, 9.36, 3.488], [7.382, 9.464, 9.385], [1.056, 5.459, 0.592], [8.346, 1.776, 4.742], [2.227, 4.0, 7.855], [0.983, 8.373, 10.095], [3.442, 4.713, 2.43], [4.563, 3.994, 5.11], [1.137, 1.591, 5.88], [6.476, 6.136, 5.684], [6.865, 0.972, 7.213], [9.39, 5.665, 6.153], [5.396, 8.592, 7.347], [2.125, 5.768, 5.139], [0.999, 0.254, 2.159], [5.004, 4.85, 8.008]], "Y": [[4.059, 9.561, 0.776], [3.751, 1.554, 3.694], [5.211, 2.879, 10.125], [5.747, 6.525, 0.259], [9.687, 9.196, 6.666], [0.502, 3.581, 3.26], [8.419, 4.427, 9.465], [3.69, 1.329, 7.494], [5.996, 8.592, 3.706], [2.344, 7.082, 7.997], [7.082, 4.711, 3.098], [1.74, 2.512, 0.161]]}}, "run_times": ["a learned potential's quench at 7 K/ps in LAMMPS, 4 melts to a run, 4 runs (398 atoms): 3,641 to 5,373 s each on 4 vCPUs (AMD EPYC, Intel Xeon).", "a learned potential's quench of 6 small cells in LAMMPS (82 atoms): 264 s on 4 vCPUs (AMD EPYC).", "r²SCAN relaxation, 6 runs (80 to 82 atoms): 18 to 67 s each on 16 vCPUs (AMD EPYC, Intel Xeon).", "r²SCAN single point, 6 runs (80 to 82 atoms): 5 to 12 s each on 16 vCPUs (AMD EPYC, Intel Xeon).", "HSE06 single point, 6 runs (80 to 82 atoms): 13 to 27 s each on 16 vCPUs (AMD EPYC, Intel Xeon)."]}